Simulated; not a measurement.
{"series": "The 180° wall on (10-10), the zigzag inversion boundary IDB*, in AlN, on its own relaxed lattice, with a defect at (0.333, 0.667, 0) and (−0.667, −0.333, 0) of the non-polar parent's cell, in a supercell of 216 sites", "what_changes": "the defect", "about": "These values are gathered from the members' own records, and the series may have further members that aren't given here. A pair of members is compared in the methods that have both. The methods disagree on it if two put it in opposite orders, each by more than any stated margin, and it's otherwise too close to tell if one is within that margin. Signs are counted likewise. A percentage is null where the mean size is within the margin. Agreement between methods doesn't show that they're right.", "quantities": [{"quantity": "the defect's binding energy to the wall, in eV", "methods_and_checks": ["Plane-wave PAW DFT at 0 K in the DFT code. The structures are r²SCAN+rVV10's, and the other methods are single points on those, scaled to their own lattices. No measured binding energy was found. In cells of 1.5 to 2.25 times the area, those of 54 cases in wurtzites changed on average by 7% of their mean size (one more took another form), three in PbTiO₃ by 27% and nine in HfO₂ by 23%."], "members": [{"member": "B in place of Al paired with Sc in place of Al, neutral", "r²SCAN+rVV10": 0.191, "r²SCAN": 0.196, "PBEsol": 0.185, "LDA": 0.181, "HSE06": 0.201}, {"member": "Mg in place of Al paired with Hf in place of Al, neutral", "r²SCAN+rVV10": 0.064, "r²SCAN": 0.06, "PBEsol": 0.081, "LDA": 0.083, "HSE06": 0.07}, {"member": "Sc in place of Al paired with Sc in place of Al, neutral", "r²SCAN+rVV10": 0.062, "r²SCAN": 0.057, "PBEsol": 0.073, "LDA": 0.079, "HSE06": 0.065}], "agreement": {"margin": 0.02, "all methods": {"on_each_member's_sign": {"agree": 3, "disagree": 0}, "on_each_pair's_order": {"agree": 2, "disagree": 0, "too_close_to_tell": 1}}, "r²SCAN against r²SCAN+rVV10": {"on_each_member's_sign": {"agree": 3, "disagree": 0}, "on_each_pair's_order": {"agree": 2, "disagree": 0, "too_close_to_tell": 1}, "mean_difference": -0.00133, "mean_absolute_difference_as_percent_of_the_mean_size": 4.4, "mean_absolute_difference_in_changes_between_members_as_percent_of_their_mean_size": 7.8}, "PBEsol against r²SCAN+rVV10": {"on_each_member's_sign": {"agree": 3, "disagree": 0}, "on_each_pair's_order": {"agree": 2, "disagree": 0, "too_close_to_tell": 1}, "mean_difference": 0.00733, "mean_absolute_difference_as_percent_of_the_mean_size": 10.7, "mean_absolute_difference_in_changes_between_members_as_percent_of_their_mean_size": 17.8}, "LDA against r²SCAN+rVV10": {"on_each_member's_sign": {"agree": 3, "disagree": 0}, "on_each_pair's_order": {"agree": 2, "disagree": 0, "too_close_to_tell": 1}, "mean_difference": 0.00867, "mean_absolute_difference_as_percent_of_the_mean_size": 14.5, "mean_absolute_difference_in_changes_between_members_as_percent_of_their_mean_size": 22.5}, "HSE06 against r²SCAN+rVV10": {"on_each_member's_sign": {"agree": 3, "disagree": 0}, "on_each_pair's_order": {"agree": 2, "disagree": 0, "too_close_to_tell": 1}, "mean_difference": 0.00633, "mean_absolute_difference_as_percent_of_the_mean_size": 6.0, "mean_absolute_difference_in_changes_between_members_as_percent_of_their_mean_size": 5.4}}}, {"quantity": "the highest climb to pass the defect, in the harder direction, less the clean wall's barrier, in eV", "methods_and_checks": ["Plane-wave PAW DFT at 0 K in the DFT code. The structures are r²SCAN+rVV10's, and the other methods are single points on those, scaled to their own lattices. These barriers are for a periodic cell, and none has been checked against a measurement. In AlN eight defects' effects on one changed by 100% of their mean size, on average, in a cell of twice the area. The wall was held flat, so that all the rows of atoms in one plane reverse together. A wall that moves row by row meets lower barriers."], "members": [{"member": "B in place of Al paired with Sc in place of Al, neutral", "r²SCAN+rVV10": 0.191, "r²SCAN": 0.196, "PBEsol": 0.185, "LDA": 0.181, "HSE06": 0.201}, {"member": "Mg in place of Al paired with Hf in place of Al, neutral", "r²SCAN+rVV10": 0.198, "r²SCAN": 0.205, "PBEsol": 0.21, "LDA": 0.192, "HSE06": 0.216}, {"member": "Sc in place of Al paired with Sc in place of Al, neutral", "r²SCAN+rVV10": 0.152, "r²SCAN": 0.156, "PBEsol": 0.102, "LDA": 0.103, "HSE06": 0.137}], "agreement": {"margin": 0.02, "all methods": {"on_each_member's_sign": {"agree": 3, "disagree": 0}, "on_each_pair's_order": {"agree": 2, "disagree": 0, "too_close_to_tell": 1}}, "r²SCAN against r²SCAN+rVV10": {"on_each_member's_sign": {"agree": 3, "disagree": 0}, "on_each_pair's_order": {"agree": 2, "disagree": 0, "too_close_to_tell": 1}, "mean_difference": 0.00533, "mean_absolute_difference_as_percent_of_the_mean_size": 3.0, "mean_absolute_difference_in_changes_between_members_as_percent_of_their_mean_size": 6.5}, "PBEsol against r²SCAN+rVV10": {"on_each_member's_sign": {"agree": 3, "disagree": 0}, "on_each_pair's_order": {"agree": 2, "disagree": 0, "too_close_to_tell": 1}, "mean_difference": -0.0147, "mean_absolute_difference_as_percent_of_the_mean_size": 12.6, "mean_absolute_difference_in_changes_between_members_as_percent_of_their_mean_size": 134.8}, "LDA against r²SCAN+rVV10": {"on_each_member's_sign": {"agree": 3, "disagree": 0}, "on_each_pair's_order": {"agree": 2, "disagree": 0, "too_close_to_tell": 1}, "mean_difference": -0.0217, "mean_absolute_difference_as_percent_of_the_mean_size": 12.0, "mean_absolute_difference_in_changes_between_members_as_percent_of_their_mean_size": 93.5}, "HSE06 against r²SCAN+rVV10": {"on_each_member's_sign": {"agree": 3, "disagree": 0}, "on_each_pair's_order": {"agree": 2, "disagree": 0, "too_close_to_tell": 1}, "mean_difference": 0.00433, "mean_absolute_difference_as_percent_of_the_mean_size": 7.9, "mean_absolute_difference_in_changes_between_members_as_percent_of_their_mean_size": 71.7}}}]}